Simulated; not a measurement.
{"material": "R3m BaTiO₃(11-20) on I-42d ZnSnP₂(110)", "family": "junctions of semiconductors and insulators", "design": {"substrate": "ZnSnP2", "film": "BaTiO3 R3m", "fit": 1}, "method": "One abrupt interface between two stoichiometric slabs in vacuum, at 0 K, with the film strained to the substrate. Indices are on the axes of each space group's standard setting. Each crystal was relaxed beforehand in r²SCAN+rVV10 in VASP. The learned potential PET-MAD ranked its faces and endings, and with D3 chose the arrangement, and but for magnetic metals and some other magnets set the film's thinning and inner displacements and each slab's far face, which DFT holds as they are. r²SCAN+rVV10 in our DFT code (PAW, 480 eV, dipole correction) relaxed up to 6 Å on each side of the interface, and the same atoms of each slab alone, for up to three pairs of endings. The values are those of the pair with the highest work of separation less the cost of its two cuts, which is the potential's less what the bare slabs gain in DFT. Band edges are those of the unstrained bulk crystals in HSE06, plus any spin–orbit shift from r²SCAN in VASP, lined up by the atoms' potentials in each slab's middle, and followed to the interface along any field there.", "check_against_measurements": {"summary": "The valence offsets were compared with published measurements on 103 pairs, whatever face was measured, and the conduction offsets on 40, many of them derived from measured gaps. They were 0.91 and 0.93 eV off (root mean square). Half of the valence offsets were within 0.38 eV, but 19 missed by over 1 eV, and the worst by 3.9 eV. Sorted afterwards, those with a face that is said to be made neutral by a partly filled plane, or with a warning of a field, did no better than predicting no change, and those with a gap of over 6 eV were about 1.2 eV off. The work and the dipole are unchecked. About a fifth of the library was added after this comparison: most of its magnets, ordered alloys and semimetals, every crystal of over 24 atoms, and those with Pr, Nd or a noble gas.", "properties": {"valence offset": {"bar": "missed, with a mean error in a change of 0.92 eV, against a bar of 0.35 and 1.76 for predicting no change", "least_change_taken_as_resolved": "0.95 eV"}, "conduction offset": {"bar": "missed, with a mean error in a change of 0.70 eV, against a bar of 0.35 and 1.42 for predicting no change", "least_change_taken_as_resolved": "0.95 eV"}}}, "known_limit": "Our DFT code often warns that a k-mesh, which is shifted off Γ, lacks the crystal's symmetry. For 107 bulk crystals with that warning, the HSE06 gaps were within 0.1 eV of VASP's. Its effect on the slabs is untested.", "warnings": ["Nothing tests how far the two crystals would react in time, or whether this interface could be grown. Other faces, endings or oxygen contents can give very different values."], "caution": "Some of these results are doubtful; see the notes after them.", "substrate": {"formula": "ZnSnP2", "space_group": "I-42d", "lattice_lengths_A": [5.631, 5.631, 11.285], "face": "(110)", "cells_in_the_ending": 1, "outer_planes_before_relaxing": "ZnSnP₂, ZnSnP₂ at 2.1 Å", "on_the_relaxed_bare_face": "each element's outermost atom lies at a depth of 0.0 Å for P, 0.7 Å for Sn and 0.7 Å for Zn", "hse06_gap_eV": 1.72, "r2scan_rvv10_gap_without_spin_orbit_coupling_eV": 1.29, "spin_orbit_coupling_included": true, "bare_ionisation_energy_eV": 5.62, "bare_electron_affinity_eV": 3.9}, "film": {"formula": "BaTiO3", "space_group": "R3m", "lattice_lengths_A": [5.654, 5.654, 6.944], "face": "(11-20)", "cells_in_the_ending": 1, "outer_planes_before_relaxing": "O, BaTiO at 1.4 Å, O₂ at 2.8 Å (the cut goes through a plane of O₂, and leaves it partly filled, with O)", "on_the_relaxed_bare_face": "each element's outermost atom lies at a depth of 0.0 Å for O, 1.0 Å for Ba and 1.2 Å for Ti", "note": "The lattice lengths are the unstrained crystal's, and the bare levels the strained film's.", "hse06_gap_eV": 3.67, "r2scan_rvv10_gap_without_spin_orbit_coupling_eV": 2.6, "spin_orbit_coupling_included": true, "bare_ionisation_energy_eV": 7.08, "bare_electron_affinity_eV": 3.41}, "fit": "2 cells of BaTiO₃(11-20) on 1 of ZnSnP₂(110), with [0001] along [1-11], in 44.9 Å² and 118 atoms; the film is strained by −0.3% and −0.6% in the plane and +0.6% along its normal", "values": {"valence_offset_eV": -3.39, "conduction_offset_eV": -1.44, "work_of_separation_J_per_m2": 1.14, "shortest_distance_across_A": 2.09, "interface_dipole_eV": -1.93, "alignment": "staggered (type II), with the lower conduction edge in BaTiO₃ and the higher valence edge in ZnSnP₂"}, "standard_errors": {"valence_offset_eV": 0.2, "conduction_offset_eV": 0.2, "interface_dipole_eV": 0.2}, "definitions": {"valence_offset_eV": "The film's valence edge less the substrate's.", "conduction_offset_eV": "The film's conduction edge less the substrate's.", "work_of_separation_J_per_m2": "The energy to part the interface into two relaxed slabs, with the film still strained.", "shortest_distance_across_A": "The shortest distance between an atom of the substrate and one of the film.", "interface_dipole_eV": "How far joining raises the film's levels against the substrate's, from where a common vacuum level puts them.", "standard_errors": "Rough allowances for tied endings, a field in a slab, charge in r²SCAN's bands or a semimetal's gap on the k-mesh. They aren't statistical, and leave out the method's own error."}, "search": ["the learned potential PET-MAD, with D3's dispersion, relaxed 32 placings, and has a work of separation of 1.23 J/m² for this one", "ZnSnP₂ ends, before relaxing and in one cell of its face, in ZnSnP₂, ZnSnP₂ at 2.1 Å", "BaTiO₃ ends, before relaxing and in one cell of its face, in O, BaTiO at 1.4 Å, O₂ at 2.8 Å (the cut goes through a plane of O₂, and leaves it partly filled, with O)"], "other_endings": [], "bonding": "shortest distance across 2.09 Å (O–Zn, the film's atom first); contacts within 1.17 times their covalent radii and 0.7 Å of both atoms' shortest: O–Zn 2.2 per nm² at 2.09 Å, O–Sn 2.2 per nm² at 2.11 Å, Ba–P 4.5 per nm² at 3.18–3.23 Å", "structure": {"cell_A": [[6.906, 0.0, 0.0], [-2.315, 6.506, 0.0], [0.0, 0.0, 57.6]], "symbols": "P Zn Sn P P Zn Sn P P Zn Sn P P Zn Sn P P Zn Sn P P Zn Sn P P Zn Sn P P Zn Sn P P Zn Sn P P Zn Sn P P Zn Sn P P Zn Sn P O Ba Ti O O O Ba Ti O O O Ba Ti O O O Ba Ti O O O Ba Ti O O O Ba Ti O O O Ba Ti O O O Ba Ti O O O Ba Ti O O O Ba Ti O O O Ba Ti O O O Ba Ti O O O Ba Ti O O O Ba Ti O O", "substrate_atoms": 48, "positions_from_the_learned_potential_A": [[5.89, 0.79, 7.19], [-0.83, 3.08, 7.78], [1.4, 6.22, 7.75], [1.23, 3.89, 7.12], [4.52, 3.98, 9.28], [2.24, 3.29, 9.22], [-2.28, 6.5, 9.34], [2.36, 0.92, 9.45], [1.2, 4.12, 11.23], [1.15, 6.5, 11.36], [5.74, 3.24, 11.35], [5.72, 0.73, 11.43], [2.25, 0.74, 13.25], [0.0, 0.0, 13.33], [2.3, 3.25, 13.33], [4.65, 4.14, 13.42], [5.8, 0.88, 15.24], [-1.16, 3.25, 15.32], [3.45, 0.0, 15.32], [1.09, 4.0, 15.41], [4.55, 4.0, 17.23], [2.3, 3.25, 17.32], [0.0, 0.0, 17.32], [2.35, 0.88, 17.4], [1.19, 4.14, 19.22], [3.45, 0.0, 19.31], [-1.16, 3.25, 19.31], [5.7, 0.74, 19.39], [2.25, 0.74, 21.21], [0.0, 0.0, 21.3], [2.3, 3.25, 21.3], [4.65, 4.14, 21.38], [5.8, 0.88, 23.2], [-1.16, 3.25, 23.29], [3.45, 0.0, 23.29], [1.09, 4.0, 23.37], [4.55, 4.0, 25.16], [2.3, 3.25, 25.29], [-0.0, 0.01, 25.3], [2.36, 0.88, 25.36], [1.19, 4.15, 27.17], [3.41, 0.01, 27.32], [-1.15, 3.26, 27.25], [5.67, 0.75, 27.35], [2.33, 0.64, 29.27], [0.07, 0.01, 29.17], [2.41, 3.08, 29.1], [4.68, 4.11, 29.32], [1.38, 3.86, 50.48], [-0.93, 3.03, 49.44], [2.34, 3.15, 49.22], [1.51, 1.34, 49.3], [1.44, 3.82, 47.8], [3.81, 2.15, 47.95], [1.36, 1.4, 46.43], [4.71, 1.41, 46.49], [-0.87, 3.05, 46.48], [3.74, 2.2, 45.07], [1.44, 3.83, 45.03], [-0.96, 3.02, 43.62], [2.4, 3.01, 43.63], [1.45, 1.42, 43.63], [1.44, 3.83, 42.23], [3.74, 2.2, 42.18], [1.34, 1.39, 40.78], [4.71, 1.38, 40.78], [-0.85, 3.04, 40.78], [3.74, 2.2, 39.38], [1.44, 3.83, 39.34], [-0.96, 3.02, 37.94], [2.4, 3.01, 37.94], [1.45, 1.42, 37.94], [1.43, 3.82, 36.53], [3.73, 2.19, 36.44], [1.36, 1.37, 35.15], [4.73, 1.37, 35.08], [-0.85, 3.04, 35.07], [3.85, 2.14, 33.56], [1.45, 3.81, 33.71], [-0.85, 2.96, 32.05], [2.44, 3.0, 32.46], [1.53, 1.37, 32.4], [1.62, 3.71, 30.93], [5.99, 0.61, 50.48], [1.37, 6.28, 49.44], [-2.27, 6.4, 49.22], [3.81, 4.59, 49.3], [6.05, 0.56, 47.8], [-0.8, 5.4, 47.95], [3.66, 4.65, 46.43], [0.1, 4.66, 46.49], [1.42, 6.3, 46.48], [-0.87, 5.45, 45.07], [6.05, 0.58, 45.03], [1.33, 6.27, 43.62], [-2.21, 6.26, 43.63], [3.75, 4.67, 43.63], [6.05, 0.57, 42.23], [-0.87, 5.46, 42.18], [3.64, 4.64, 40.78], [0.1, 4.64, 40.78], [1.44, 6.3, 40.78], [-0.87, 5.45, 39.38], [6.05, 0.58, 39.34], [1.33, 6.27, 37.94], [-2.21, 6.26, 37.94], [3.75, 4.67, 37.94], [6.04, 0.57, 36.53], [-0.88, 5.45, 36.44], [3.66, 4.63, 35.15], [0.11, 4.63, 35.07], [1.44, 6.3, 35.07], [-0.75, 5.39, 33.57], [6.06, 0.55, 33.72], [1.44, 6.22, 32.01], [-2.2, 6.27, 32.41], [3.82, 4.6, 32.38], [6.18, 0.5, 30.98]], "relaxed_positions_A": [[5.89, 0.79, 7.19], [-0.83, 3.08, 7.78], [1.4, 6.22, 7.75], [1.23, 3.89, 7.12], [4.52, 3.98, 9.28], [2.24, 3.29, 9.22], [-2.28, 6.5, 9.34], [2.36, 0.92, 9.45], [1.2, 4.12, 11.23], [1.15, 6.5, 11.36], [5.74, 3.24, 11.35], [5.72, 0.73, 11.43], [2.25, 0.74, 13.25], [0.0, 0.0, 13.33], [2.3, 3.25, 13.33], [4.65, 4.14, 13.42], [5.8, 0.88, 15.24], [-1.16, 3.25, 15.32], [3.45, 0.0, 15.32], [1.09, 4.0, 15.41], [4.55, 4.0, 17.23], [2.3, 3.25, 17.32], [0.0, 0.0, 17.32], [2.35, 0.88, 17.4], [1.19, 4.14, 19.22], [3.45, 0.0, 19.31], [-1.16, 3.25, 19.31], [5.7, 0.74, 19.39], [2.25, 0.74, 21.21], [0.0, 0.0, 21.3], [2.3, 3.25, 21.3], [4.65, 4.14, 21.38], [5.8, 0.88, 23.2], [-1.16, 3.25, 23.29], [3.45, 0.0, 23.29], [1.09, 4.0, 23.37], [4.54, 4.0, 25.18], [2.3, 3.25, 25.27], [-0.01, 0.0, 25.29], [2.35, 0.88, 25.37], [1.18, 4.17, 27.17], [3.4, 0.03, 27.32], [-1.16, 3.26, 27.25], [5.68, 0.75, 27.37], [2.36, 0.65, 29.32], [0.1, -0.0, 29.15], [2.39, 3.09, 29.07], [4.68, 4.1, 29.34], [1.39, 3.85, 50.46], [-0.91, 3.02, 49.43], [2.36, 3.14, 49.2], [1.53, 1.32, 49.28], [1.46, 3.8, 47.79], [3.83, 2.14, 47.93], [1.38, 1.38, 46.42], [4.73, 1.39, 46.47], [-0.85, 3.03, 46.47], [3.76, 2.19, 45.05], [1.45, 3.82, 45.01], [-0.94, 3.01, 43.61], [2.42, 3.0, 43.61], [1.47, 1.4, 43.61], [1.45, 3.81, 42.21], [3.76, 2.19, 42.17], [1.36, 1.38, 40.77], [4.73, 1.37, 40.77], [-0.84, 3.03, 40.77], [3.76, 2.19, 39.37], [1.45, 3.82, 39.33], [-0.94, 3.01, 37.92], [2.42, 3.0, 37.92], [1.47, 1.4, 37.92], [1.45, 3.81, 36.54], [3.75, 2.19, 36.44], [1.38, 1.36, 35.13], [4.75, 1.36, 35.07], [-0.84, 3.03, 35.08], [3.85, 2.13, 33.56], [1.46, 3.8, 33.71], [-0.85, 2.96, 32.03], [2.44, 3.0, 32.44], [1.51, 1.37, 32.43], [1.61, 3.71, 30.93], [6.0, 0.59, 50.46], [1.39, 6.27, 49.43], [-2.25, 6.39, 49.2], [3.82, 4.58, 49.28], [6.07, 0.55, 47.79], [-0.78, 5.39, 47.93], [3.67, 4.64, 46.42], [0.12, 4.65, 46.47], [1.44, 6.29, 46.47], [-0.85, 5.44, 45.05], [6.06, 0.56, 45.01], [1.35, 6.26, 43.61], [-2.19, 6.25, 43.61], [3.77, 4.66, 43.61], [6.06, 0.56, 42.21], [-0.85, 5.44, 42.17], [3.66, 4.63, 40.77], [0.12, 4.62, 40.77], [1.46, 6.28, 40.77], [-0.85, 5.44, 39.37], [6.06, 0.56, 39.33], [1.35, 6.26, 37.92], [-2.19, 6.25, 37.92], [3.77, 4.66, 37.92], [6.05, 0.56, 36.54], [-0.87, 5.44, 36.45], [3.68, 4.62, 35.12], [0.12, 4.63, 35.06], [1.45, 6.28, 35.08], [-0.75, 5.38, 33.58], [6.07, 0.54, 33.73], [1.45, 6.2, 32.01], [-2.2, 6.29, 32.39], [3.82, 4.6, 32.4], [6.17, 0.5, 31.0]], "largest_force_eV_per_A": 0.016}, "notes_on_the_results": {"warnings": ["The slab of BaTiO₃ carries a field, by which its levels are put 0.13 eV lower at the interface than in its middle. The values are less sure for that.", "BaTiO₃'s bare levels, and so the dipole, are those of its partly filled plane, and may be far from a real surface's. So may the line-up, where the crystals hardly bond.", "In r²SCAN's narrower gaps the two crystals' bands overlap, so charge that passes between them may make the offsets too small."]}, "run_times": ["structure search with the learned potential PET-MAD and D3 (118 atoms): 305 s on 16 vCPUs (AMD EPYC).", "r²SCAN+rVV10 potentials and edges of a bulk crystal in our DFT code, 2 runs (5 to 8 atoms): 7 to 8 s each on 16 vCPUs (AMD EPYC, Intel Xeon).", "HSE06 band edges of a bulk crystal in our DFT code, 2 runs (5 to 8 atoms): 6 to 9 s each on 16 vCPUs (AMD EPYC).", "r²SCAN+rVV10 relaxation of a slab in our DFT code, 3 runs (48 to 118 atoms): 102 to 694 s each on 16 vCPUs (Intel Xeon).", "r²SCAN+rVV10 single point of a slab in our DFT code, 3 runs (48 to 118 atoms): 24 to 192 s each on 16 vCPUs (AMD EPYC, Intel Xeon)."]}